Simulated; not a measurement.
{"material": "R-3m RbHoSe₂(10-11) on P2₁/m TiS₃(001)", "family": "junctions of semiconductors and insulators", "design": {"substrate": "TiS3", "film": "RbHoSe2", "fit": 1}, "method": "One abrupt interface between two stoichiometric slabs in vacuum, at 0 K, with the film strained to the substrate. Indices are on the axes of each space group's standard setting. Each crystal was relaxed beforehand in r²SCAN+rVV10 in VASP. The learned potential PET-MAD ranked its faces and endings, and with D3 chose the arrangement, and but for magnetic metals and some other magnets set the film's thinning and inner displacements and each slab's far face, which DFT holds as they are. r²SCAN+rVV10 in our DFT code (PAW, 480 eV, dipole correction) relaxed up to 6 Å on each side of the interface, and the same atoms of each slab alone, for up to three pairs of endings. The values are those of the pair with the highest work of separation less the cost of its two cuts, which is the potential's less what the bare slabs gain in DFT. Band edges are those of the unstrained bulk crystals in HSE06, plus any spin–orbit shift from r²SCAN in VASP, lined up by the atoms' potentials in each slab's middle, and followed to the interface along any field there.", "check_against_measurements": {"summary": "The valence offsets were compared with published measurements on 103 pairs, whatever face was measured, and the conduction offsets on 40, many of them derived from measured gaps. They were 0.91 and 0.93 eV off (root mean square). Half of the valence offsets were within 0.38 eV, but 19 missed by over 1 eV, and the worst by 3.9 eV. Sorted afterwards, those with a face that is said to be made neutral by a partly filled plane, or with a warning of a field, did no better than predicting no change, and those with a gap of over 6 eV were about 1.2 eV off. The work and the dipole are unchecked. About a fifth of the library was added after this comparison: most of its magnets, ordered alloys and semimetals, every crystal of over 24 atoms, and those with Pr, Nd or a noble gas.", "properties": {"valence offset": {"bar": "missed, with a mean error in a change of 0.92 eV, against a bar of 0.35 and 1.76 for predicting no change", "least_change_taken_as_resolved": "0.95 eV"}, "conduction offset": {"bar": "missed, with a mean error in a change of 0.70 eV, against a bar of 0.35 and 1.42 for predicting no change", "least_change_taken_as_resolved": "0.95 eV"}}}, "known_limit": "Where our DFT code holds a lanthanide's 4f shell in the core, it uses pslibrary's PAW files with an added f projector. That projector was set by agreement with VASP, so a repeat in VASP isn't wholly independent.", "warnings": ["The 4f electrons of Ho are held in the core, as for a trivalent atom, by pslibrary's PAW files with an added f projector that was set by agreement with VASP.", "Nothing tests how far the two crystals would react in time, or whether this interface could be grown. Other faces, endings or oxygen contents can give very different values."], "caution": "Some of these results are doubtful; see the notes after them.", "substrate": {"formula": "TiS3", "space_group": "P2_1/m", "lattice_lengths_A": [4.988, 3.403, 8.81], "face": "(001)", "cells_in_the_ending": 1, "outer_planes_before_relaxing": "S₂, Ti at 1.5 Å, S at 2.4 Å", "on_the_relaxed_bare_face": "each element's outermost atom lies at a depth of 0.0 Å for S and 1.5 Å for Ti", "hse06_gap_eV": 1.09, "r2scan_rvv10_gap_without_spin_orbit_coupling_eV": 0.49, "spin_orbit_coupling_included": false, "bare_ionisation_energy_eV": 5.84, "bare_electron_affinity_eV": 4.76}, "film": {"formula": "RbHoSe2", "space_group": "R-3m", "lattice_lengths_A": [4.176, 4.176, 23.696], "face": "(10-11)", "cells_in_the_ending": 2, "outer_planes_before_relaxing": "Rb, Se₂ at 0.8 Å, Ho₂ at 1.8 Å, Se₂ at 2.7 Å", "on_the_relaxed_bare_face": "each element's outermost atom lies at a depth of 0.0 Å for Rb, 1.0 Å for Se and 2.2 Å for Ho", "note": "The lattice lengths are the unstrained crystal's, and the bare levels the strained film's.", "hse06_gap_eV": 2.56, "r2scan_rvv10_gap_without_spin_orbit_coupling_eV": 2.26, "spin_orbit_coupling_included": true, "bare_ionisation_energy_eV": 4.47, "bare_electron_affinity_eV": 1.91}, "fit": "2 cells of RbHoSe₂(10-11) on 4 of TiS₃(001), with [01-1-1] along [1-20], in 67.9 Å² and 144 atoms; the film is strained by +3.6% and −1.8% in the plane and −0.5% along its normal", "values": {"valence_offset_eV": 0.42, "conduction_offset_eV": 1.9, "work_of_separation_J_per_m2": 0.26, "shortest_distance_across_A": 3.41, "interface_dipole_eV": -0.95, "alignment": "staggered (type II), with the lower conduction edge in TiS₃ and the higher valence edge in RbHoSe₂"}, "standard_errors": {}, "definitions": {"valence_offset_eV": "The film's valence edge less the substrate's.", "conduction_offset_eV": "The film's conduction edge less the substrate's.", "work_of_separation_J_per_m2": "The energy to part the interface into two relaxed slabs, with the film still strained.", "shortest_distance_across_A": "The shortest distance between an atom of the substrate and one of the film.", "interface_dipole_eV": "How far joining raises the film's levels against the substrate's, from where a common vacuum level puts them."}, "search": ["the learned potential PET-MAD, with D3's dispersion, relaxed 32 placings, and has a work of separation of 0.35 J/m² for this one", "TiS₃ ends, before relaxing and in one cell of its face, in S₂, Ti at 1.5 Å, S at 2.4 Å", "RbHoSe₂(10-11) is made neutral by a partly filled outer plane, and ends, before relaxing and in 2 cells of its face, in Rb, Se₂ at 0.8 Å, Ho₂ at 1.8 Å, Se₂ at 2.7 Å", "the potential has no spin, and was given Y in place of Ho"], "other_endings": [], "bonding": "shortest distance across 3.41 Å (Rb–S, the film's atom first); contacts within 1.17 times their covalent radii and 0.7 Å of both atoms' shortest: Rb–S 5.9 per nm² at 3.41–3.44 Å", "structure": {"cell_A": [[6.806, 4.988, 0.0], [-6.806, 4.988, 0.0], [0.0, 0.0, 60.48]], "symbols": "S S Ti S S Ti S S S S Ti S S Ti S S S S Ti S S Ti S S S S Ti S S Ti S S S S Ti S S Ti S S S S Ti S S Ti S S S S Ti S S Ti S S S S Ti S S Ti S S S S Ti S S Ti S S S S Ti S S Ti S S S S Ti S S Ti S S S S Ti S S Ti S S Rb Se Se Ho Ho Se Se Rb Rb Se Se Ho Ho Se Se Rb Rb Se Se Ho Ho Se Se Rb Rb Se Se Ho Ho Se Se Rb Rb Se Se Ho Ho Se Se Rb Rb Se Se Ho Ho Se Se Rb", "substrate_atoms": 96, "positions_from_the_learned_potential_A": [[4.26, 4.88, 6.56], [-2.56, 6.91, 6.56], [-0.85, 5.89, 8.06], [-0.85, 8.39, 8.96], [-2.55, 5.89, 9.82], [4.25, 3.39, 10.72], [-0.85, 7.36, 12.2], [5.96, 4.4, 12.23], [-2.55, 6.02, 15.27], [-2.55, 8.05, 15.29], [-0.85, 7.02, 16.78], [5.96, 4.53, 17.68], [-2.55, 7.02, 18.56], [4.25, 4.53, 19.45], [-0.85, 8.49, 20.94], [-0.85, 5.53, 20.97], [-2.55, 7.16, 24.0], [4.25, 4.2, 24.03], [-0.85, 8.16, 25.52], [-0.85, 5.67, 26.41], [4.26, 3.17, 27.28], [-2.55, 5.67, 28.17], [5.96, 4.62, 29.65], [-0.86, 6.66, 29.72], [0.86, 4.88, 6.56], [0.84, 1.92, 6.56], [-4.25, 5.89, 8.06], [2.55, 3.4, 8.96], [0.85, 0.9, 9.82], [0.85, 3.39, 10.72], [2.55, 2.37, 12.2], [2.55, 4.4, 12.23], [0.85, 1.03, 15.27], [0.85, 3.06, 15.29], [2.55, 2.03, 16.78], [2.55, 4.53, 17.68], [0.85, 2.03, 18.56], [0.85, 4.53, 19.45], [2.55, 3.51, 20.94], [-4.25, 5.53, 20.97], [0.85, 2.17, 24.0], [0.85, 4.2, 24.03], [2.55, 3.17, 25.52], [-4.25, 5.67, 26.41], [0.85, 3.17, 27.28], [0.85, 0.67, 28.17], [2.54, 4.66, 29.7], [-4.25, 6.69, 29.67], [-5.95, 4.88, 6.56], [0.84, 6.91, 6.56], [2.55, 5.89, 8.06], [-4.25, 3.4, 8.96], [0.85, 5.89, 9.82], [0.85, 8.38, 10.72], [2.55, 7.36, 12.2], [-4.25, 4.4, 12.23], [0.85, 6.02, 15.27], [0.85, 8.05, 15.29], [2.55, 7.02, 16.78], [-4.25, 4.53, 17.68], [0.85, 7.02, 18.56], [-5.96, 4.53, 19.45], [-4.25, 3.51, 20.94], [2.55, 5.53, 20.97], [0.85, 7.16, 24.0], [0.85, 9.18, 24.03], [-4.25, 3.17, 25.52], [2.56, 5.66, 26.41], [0.85, 8.15, 27.28], [0.86, 5.67, 28.17], [-4.26, 4.66, 29.68], [2.56, 6.69, 29.64], [-2.55, 4.88, 6.56], [-2.56, 1.92, 6.56], [-0.85, 0.9, 8.06], [-0.85, 3.4, 8.96], [4.25, 5.89, 9.82], [-2.55, 3.39, 10.72], [-0.85, 2.37, 12.2], [-0.85, 4.4, 12.23], [4.25, 6.02, 15.27], [-2.55, 3.06, 15.29], [-0.85, 2.03, 16.78], [-0.85, 4.53, 17.68], [-2.55, 2.03, 18.56], [-2.55, 4.53, 19.45], [-0.85, 3.51, 20.94], [5.96, 5.53, 20.97], [-2.55, 2.17, 24.0], [-2.55, 4.2, 24.03], [-0.85, 3.17, 25.52], [-0.85, 0.68, 26.41], [-2.55, 3.17, 27.28], [4.26, 5.65, 28.17], [-0.83, 4.63, 29.65], [-0.83, 1.66, 29.69], [2.94, 5.61, 53.92], [-4.15, 3.75, 52.92], [-0.78, 1.32, 52.93], [-5.05, 6.14, 51.79], [-1.63, 3.71, 51.76], [1.25, 3.94, 51.06], [-2.23, 6.42, 51.01], [1.1, 7.17, 50.31], [4.62, 4.65, 50.27], [-5.66, 5.4, 49.2], [-2.24, 2.9, 49.19], [0.54, 3.11, 48.35], [-2.88, 5.59, 48.34], [-0.15, 5.72, 47.38], [3.26, 3.23, 47.38], [-0.18, 8.92, 46.55], [3.22, 6.42, 46.55], [-0.21, 2.14, 45.72], [-3.62, 4.63, 45.72], [-0.86, 4.77, 44.77], [2.54, 2.27, 44.77], [-1.5, 7.4, 43.82], [1.9, 4.9, 43.82], [5.27, 5.6, 42.99], [1.87, 8.1, 42.99], [-1.57, 3.81, 42.16], [-4.97, 6.3, 42.16], [-2.21, 6.44, 41.21], [1.19, 3.95, 41.21], [3.95, 4.08, 40.26], [0.55, 6.57, 40.26], [-2.89, 2.29, 39.43], [-6.29, 4.78, 39.43], [-2.92, 5.48, 38.6], [0.48, 2.99, 38.6], [3.21, 3.13, 37.61], [-0.2, 5.61, 37.6], [2.57, 5.81, 36.78], [-0.82, 8.3, 36.78], [-4.26, 4.05, 35.7], [-0.73, 1.51, 35.64], [2.56, 2.29, 34.98], [-0.91, 4.77, 34.95], [1.96, 5.01, 34.19], [-1.43, 7.56, 34.17], [1.11, 7.42, 33.12], [4.49, 4.95, 33.11], [-2.53, 3.2, 32.16]], "relaxed_positions_A": [[4.26, 4.88, 6.56], [-2.56, 6.91, 6.56], [-0.85, 5.89, 8.06], [-0.85, 8.39, 8.96], [-2.55, 5.89, 9.82], [4.25, 3.39, 10.72], [-0.85, 7.36, 12.2], [5.96, 4.4, 12.23], [-2.55, 6.02, 15.27], [-2.55, 8.05, 15.29], [-0.85, 7.02, 16.78], [5.96, 4.53, 17.68], [-2.55, 7.02, 18.56], [4.25, 4.53, 19.45], [-0.85, 8.49, 20.94], [-0.85, 5.53, 20.97], [-2.55, 7.16, 24.0], [4.25, 4.2, 24.03], [-0.85, 8.16, 25.52], [-0.85, 5.67, 26.42], [4.25, 3.17, 27.29], [-2.55, 5.67, 28.19], [5.95, 4.63, 29.67], [-0.85, 6.68, 29.7], [0.86, 4.88, 6.56], [0.84, 1.92, 6.56], [-4.25, 5.89, 8.06], [2.55, 3.4, 8.96], [0.85, 0.9, 9.82], [0.85, 3.39, 10.72], [2.55, 2.37, 12.2], [2.55, 4.4, 12.23], [0.85, 1.03, 15.27], [0.85, 3.06, 15.29], [2.55, 2.03, 16.78], [2.55, 4.53, 17.68], [0.85, 2.03, 18.56], [0.85, 4.53, 19.45], [2.55, 3.51, 20.94], [-4.25, 5.53, 20.97], [0.85, 2.17, 24.0], [0.85, 4.2, 24.03], [2.55, 3.17, 25.52], [-4.25, 5.67, 26.42], [0.85, 3.17, 27.29], [0.84, 0.68, 28.18], [2.55, 4.66, 29.71], [-4.25, 6.69, 29.69], [-5.95, 4.88, 6.56], [0.84, 6.91, 6.56], [2.55, 5.89, 8.06], [-4.25, 3.4, 8.96], [0.85, 5.89, 9.82], [0.85, 8.38, 10.72], [2.55, 7.36, 12.2], [-4.25, 4.4, 12.23], [0.85, 6.02, 15.27], [0.85, 8.05, 15.29], [2.55, 7.02, 16.78], [-4.25, 4.53, 17.68], [0.85, 7.02, 18.56], [-5.96, 4.53, 19.45], [-4.25, 3.51, 20.94], [2.55, 5.53, 20.97], [0.85, 7.16, 24.0], [0.85, 9.18, 24.03], [-4.25, 3.17, 25.52], [2.55, 5.66, 26.41], [0.85, 8.16, 27.29], [0.86, 5.67, 28.19], [-4.27, 4.66, 29.69], [2.56, 6.69, 29.66], [-2.55, 4.88, 6.56], [-2.56, 1.92, 6.56], [-0.85, 0.9, 8.06], [-0.85, 3.4, 8.96], [4.25, 5.89, 9.82], [-2.55, 3.39, 10.72], [-0.85, 2.37, 12.2], [-0.85, 4.4, 12.23], [4.25, 6.02, 15.27], [-2.55, 3.06, 15.29], [-0.85, 2.03, 16.78], [-0.85, 4.53, 17.68], [-2.55, 2.03, 18.56], [-2.55, 4.53, 19.45], [-0.85, 3.51, 20.94], [5.96, 5.53, 20.97], [-2.55, 2.17, 24.0], [-2.55, 4.2, 24.03], [-0.85, 3.17, 25.52], [-0.85, 0.68, 26.41], [-2.55, 3.17, 27.29], [4.25, 5.66, 28.19], [-0.83, 4.65, 29.68], [-0.85, 1.68, 29.7], [2.96, 5.64, 53.84], [-4.14, 3.78, 52.83], [-0.76, 1.35, 52.84], [-5.03, 6.17, 51.7], [-1.61, 3.74, 51.67], [1.27, 3.97, 50.98], [-2.21, 6.45, 50.92], [1.12, 7.2, 50.22], [4.64, 4.68, 50.18], [-5.64, 5.43, 49.11], [-2.22, 2.93, 49.1], [0.56, 3.14, 48.26], [-2.86, 5.62, 48.25], [-0.13, 5.75, 47.29], [3.27, 3.26, 47.29], [-0.17, 8.95, 46.46], [3.24, 6.45, 46.46], [-0.2, 2.17, 45.63], [-3.6, 4.66, 45.63], [-0.84, 4.8, 44.68], [2.56, 2.3, 44.68], [-1.48, 7.43, 43.73], [1.92, 4.93, 43.73], [5.29, 5.63, 42.9], [1.88, 8.13, 42.9], [-1.55, 3.84, 42.07], [-4.95, 6.33, 42.07], [-2.19, 6.47, 41.12], [1.21, 3.98, 41.12], [3.97, 4.11, 40.17], [0.57, 6.6, 40.17], [-2.87, 2.32, 39.34], [-6.27, 4.81, 39.34], [-2.9, 5.51, 38.51], [0.5, 3.02, 38.51], [3.22, 3.15, 37.58], [-0.19, 5.63, 37.59], [2.57, 5.82, 36.72], [-0.82, 8.31, 36.72], [-4.29, 4.06, 35.67], [-0.73, 1.52, 35.59], [2.57, 2.3, 34.93], [-0.9, 4.78, 34.91], [1.94, 4.99, 34.19], [-1.45, 7.54, 34.18], [1.07, 7.36, 33.03], [4.46, 4.92, 33.04], [-2.55, 3.2, 32.25]], "largest_force_eV_per_A": 0.013}, "notes_on_the_results": {"warnings": ["RbHoSe₂'s bare levels, and so the dipole, are those of its partly filled plane, and may be far from a real surface's. So may the line-up, where the crystals hardly bond."]}, "run_times": ["structure search with the learned potential PET-MAD and D3 (144 atoms): 164 s on 16 vCPUs (AMD EPYC).", "r²SCAN+rVV10 potentials and edges of a bulk crystal in our DFT code, 2 runs (4 to 8 atoms): 4 to 6 s each on 16 vCPUs (AMD EPYC).", "HSE06 band edges of a bulk crystal in our DFT code (8 atoms): 6 s on 16 vCPUs (AMD EPYC).", "HSE06 band edges of a bulk crystal in our DFT code (4 atoms): 20 s on 16 vCPUs (AMD EPYC).", "r²SCAN+rVV10 relaxation of a slab in our DFT code, 3 runs (48 to 144 atoms): 56 to 542 s each on 16 vCPUs (Intel Xeon).", "r²SCAN+rVV10 single point of a slab in our DFT code, 3 runs (48 to 144 atoms): 67 to 347 s each on 16 vCPUs (Intel Xeon)."]}